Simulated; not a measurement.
{"title": "Ordered monolayers of R–OH (R = butyl) on bare tetragonal SrTiO₃(001), TiO₂-ended", "method": "Plane-wave PAW DFT in VASP 6.6.1, at 0 K with no vibrations. rev-vdW-DF2 relaxed the structures, and r²SCAN+rVV10, optB88-vdW and BEEF-vdW are single points on those. The three vdW-DFs use VASP's recommended PAW datasets at 500 eV, and r²SCAN+rVV10 harder ones at 600 eV. The single points have real-space projectors, a dipole correction and on a metal a finer mesh of k-points than the relaxations. Smearing is Gaussian, of 0.15 eV on a metal and otherwise 0.03, and energies are extrapolated to none. At each density, rigid molecules with extended chains were packed from random starts, the learned potential PET-MAD-S with D3 relaxed and varied the best of those, and DFT relaxed the lowest few. The free molecule is the lowest of up to four conformers, with its chain extended. A second search on the potential began from the lowest arrangements of the heads and their protons that it had found with ethyl tails. Where a layer seemed to lie too high it had a further start, which was built from a like layer with another tail or on a like face, or came from a longer search on the potential.", "known_errors": "This kind of calculation missed our marks against measured monolayers, each of which was compared at its measured density, or else at the one with the lowest energy per molecule. For 33 layers the change of work function was off by 0.5 to 0.6 eV (69 to 87%, by the functional), mostly too negative, which is about as poor as guessing one value. Only 8 of those were measured from a clean face, and there rev-vdW-DF2 was off by 0.4 eV (56%). The tilts of 22 were off by 23° (109%), mostly too large. The thicknesses of 13 were off by 18%, and the densities of 18 by 19%, both mostly too small. The energies are unchecked. A second, harder search of 55 random layers found a packing over 0.1 eV lower for 3 of them, by up to 0.3 eV (16%). It moved their changes of work function, which depend strongly on the packing, by about 0.14 eV (12%) on average, and by up to 1.6 eV. Finer k-points moved 16 layers' energies by at most 0.02 eV (0.3% on average). The layer is a perfect crystal with at most three molecules in its cell, on a flat face. So small a cell can space the heads unevenly, which overstates a layer's crowding. A real layer has disordered chains, domains and pinholes, and may rebuild the face, as thiolates do on Cu, Ag and Au by binding adatoms. The search started from the stated form of the head, with acidic protons free to move, so another form may be lower. No barrier to forming the layer, or to its falling apart, was calculated. The energies leave out the entropy that a gas loses on binding, and any solvent, so they don't by themselves say which density forms. ", "face": {"name": "bare tetragonal SrTiO₃(001), TiO₂-ended", "made": "The slab was cut from the bulk crystal, with 5 planes, of which the lowest 2 are held. Its back is bare and relaxed. It keeps the lattice constants of r²SCAN+rVV10, and was relaxed again in each layer's own cell.", "caveat": "This slab is the plain cut of the crystal's low-temperature form, and leaves out any reconstruction of the real face."}, "molecule": {"formula": "C₄H₁₀O", "smiles": "OCCCC", "R": "butyl"}, "equation": "R–OH → RO* + H*", "notation": "* marks what is on the face, and a negative energy is downhill from the clean face and the gas. The H* is on one of the face's anions. A tilt is from the face's normal, and the thickness runs from the clean face's highest atom to each molecule's highest, both other than H, and is averaged over the cell's molecules. The change of work function is that of the vacuum level over the face, against that under the slab. It leaves out band bending.", "layers": [{"molecules_per_nm²": 4.95, "area_per_molecule_Å²": 20.2, "molecules_in_the_cell": 3, "k_points": "3×2", "energy_of_the_equation_per_molecule_eV": {"rev-vdW-DF2": -1.59, "r²SCAN+rVV10": -1.74, "optB88-vdW": -1.8, "BEEF-vdW": -1.3}, "energy_per_area_in_rev-vdW-DF2_eV_per_nm²": -7.9, "change_of_work_function_eV": {"rev-vdW-DF2": -1.27, "r²SCAN+rVV10": -1.17, "optB88-vdW": -1.26, "BEEF-vdW": -1.22}, "tilt_of_each_tail_degrees": [12, 58, 31], "thickness_Å": 6.0, "gauche_bonds_within_the_cell's_tails": 0, "each_molecule's_bonds_to_the_face_Å": ["O–Ti 2.16", "O–Ti 1.84", "O–Ti 1.91"], "packings_relaxed_with_the_potential": 432, "DFT's_other_packings_above_it_eV_per_molecule": [0.02, 0.05, 0.09], "notes_on_the_results": {"doubts": ["Protons moved as it relaxed. In each cell the molecules have given 2 to the face, where by the equation they give 3. The values are of the relaxed structure."]}}, {"molecules_per_nm²": 3.3, "area_per_molecule_Å²": 30.3, "molecules_in_the_cell": 1, "k_points": "3×3", "energy_of_the_equation_per_molecule_eV": {"rev-vdW-DF2": -1.73, "r²SCAN+rVV10": -1.91, "optB88-vdW": -1.94, "BEEF-vdW": -1.4}, "energy_per_area_in_rev-vdW-DF2_eV_per_nm²": -5.7, "change_of_work_function_eV": {"rev-vdW-DF2": -0.7, "r²SCAN+rVV10": -0.6, "optB88-vdW": -0.69, "BEEF-vdW": -0.64}, "tilt_of_each_tail_degrees": [82], "thickness_Å": 3.8, "gauche_bonds_within_the_cell's_tails": 0, "each_molecule's_bonds_to_the_face_Å": ["O–Ti 1.83"], "packings_relaxed_with_the_potential": 160, "DFT's_other_packings_above_it_eV_per_molecule": [0.04, 0.09]}], "between_the_densities": {"molecules_per_nm²_with_the_lowest_energy_per_molecule": {"rev-vdW-DF2": 3.3, "r²SCAN+rVV10": 3.3, "optB88-vdW": 3.3, "BEEF-vdW": 3.3}, "one_density_is_within_0.05_eV_of_the_lowest_in_every_method": true, "energy_of_each_added_molecule_eV": {"from 3.30 to 4.95 per nm²": {"rev-vdW-DF2": -1.3, "r²SCAN+rVV10": -1.4, "optB88-vdW": -1.5, "BEEF-vdW": -1.1}}, "note": "An added molecule's energy is a small difference between two layers, which magnifies their errors several times."}, "structure_of_one_layer": {"molecules_per_nm²": 4.95, "cell_Å": [[5.502, 0.0, 0.0], [0.0, 11.005, 0.0], [0.0, 0.0, 36.0]], "atoms_Å": ["Ti 2.75 2.67 1.09 held", "Ti 5.50 10.92 1.09 held", "O 1.37 1.44 1.02 held", "O 4.13 4.18 1.00 held", "O 4.11 1.43 1.01 held", "O 1.38 4.19 1.01 held", "Sr 5.50 2.71 2.84 held", "Sr 2.74 10.96 2.84 held", "O 2.76 2.79 2.94 held", "O 5.49 0.02 2.94 held", "Ti 5.47 10.99 4.93", "Ti 2.73 2.72 4.87", "O 4.03 4.20 4.97", "O 1.48 1.30 4.86", "O 1.31 4.04 4.97", "O 4.23 1.49 4.85", "Sr 2.69 10.92 6.82", "Sr 5.45 2.82 6.81", "O -0.02 0.25 6.95", "O 2.79 2.54 6.92", "Ti 2.75 2.89 8.72", "Ti 5.48 10.80 8.82", "O 1.82 1.18 9.22", "O 4.07 4.17 8.74", "O 4.52 1.58 9.30", "O 1.30 3.94 8.74", "Ti 2.75 8.17 1.09 held", "Ti 5.50 5.42 1.09 held", "O 1.37 6.94 1.02 held", "O 4.13 9.68 1.00 held", "O 4.11 6.93 1.01 held", "O 1.38 9.69 1.01 held", "Sr 5.50 8.21 2.84 held", "Sr 2.74 5.46 2.84 held", "O 2.76 8.29 2.94 held", "O 5.49 5.52 2.94 held", "Ti 5.46 5.50 4.98", "Ti 2.73 8.20 4.97", "O 4.05 9.75 4.96", "O 1.46 6.79 4.89", "O 1.28 9.58 5.00", "O 4.23 6.98 4.85", "Sr 2.71 5.55 6.91", "Sr 5.46 8.17 6.89", "O -0.03 5.54 6.87", "O 2.82 8.18 6.84", "Ti 2.66 8.18 8.95", "Ti 5.43 5.59 9.01", "O 1.42 6.80 8.74", "O 4.02 9.79 8.75", "O 4.16 6.97 8.86", "O 1.32 9.56 8.53", "O 0.48 10.36 10.87", "C -0.28 10.58 12.07", "C 0.54 10.19 13.29", "C -0.10 10.59 14.62", "C 0.78 10.21 15.81", "H -1.23 10.01 12.01", "H -0.53 11.65 12.09", "H 0.70 9.09 13.29", "H 1.54 10.65 13.20", "H -0.27 11.68 14.63", "H -1.09 10.12 14.72", "H 0.97 9.12 15.83", "H 0.32 10.48 16.77", "H 1.76 10.71 15.76", "O 5.49 5.34 10.83", "C 5.55 4.23 11.69", "C 6.95 3.95 12.22", "C 7.01 2.62 12.96", "C 8.33 2.38 13.68", "H 5.15 3.33 11.17", "H 4.87 4.41 12.55", "H 7.67 3.96 11.37", "H 7.24 4.77 12.89", "H 6.18 2.58 13.70", "H 6.83 1.80 12.24", "H 9.17 2.36 12.97", "H 8.33 1.42 14.22", "H 8.54 3.18 14.42", "O 2.40 8.47 10.82", "C 2.43 7.38 11.76", "C 3.43 7.66 12.88", "C 3.40 6.60 13.99", "C 4.43 6.86 15.09", "H 2.70 6.45 11.24", "H 1.41 7.24 12.17", "H 4.44 7.70 12.44", "H 3.21 8.65 13.32", "H 2.39 6.55 14.43", "H 3.59 5.61 13.54", "H 5.45 6.90 14.67", "H 4.41 6.07 15.86", "H 4.23 7.82 15.59", "H 5.20 2.21 9.63", "H 2.38 0.56 9.74", "H 1.14 9.58 10.94"]}, "run_times": ["rev-vdW-DF2 relaxation of a molecule in VASP, with the learned potential PET-MAD-S choosing the steps, 2 runs (15 atoms): 256 to 331 s each on 32 vCPUs (AMD EPYC).", "single points of a molecule in VASP, in rev-vdW-DF2, optB88-vdW, BEEF-vdW (15 atoms): 272 s on 32 vCPUs (AMD EPYC).", "single points of a molecule in VASP, in r²SCAN+rVV10 (15 atoms): 201 s on 32 vCPUs (AMD EPYC).", "search over packings with the learned potential PET-MAD-S and D3, 6 runs (79 to 97 atoms): 562 to 939 s each on 32 vCPUs (AMD EPYC, Intel Xeon).", "rev-vdW-DF2 relaxation in VASP, with the learned potential PET-MAD-S choosing the steps, 7 runs (52 to 97 atoms): 395 to 1,343 s each on 32 vCPUs (AMD EPYC, Intel Xeon).", "single points in VASP, in rev-vdW-DF2, optB88-vdW, BEEF-vdW, 2 runs (52 to 97 atoms): 699 to 2,656 s each on 32 vCPUs (AMD EPYC, Intel Xeon).", "single points in VASP, in r²SCAN+rVV10, 4 runs (26 to 97 atoms): 387 to 1,269 s each on 32 vCPUs (AMD EPYC).", "single points in VASP, in rev-vdW-DF2, with spin (97 atoms): 580 s on 32 vCPUs (AMD EPYC).", "search over packings with the learned potential PET-MAD-S and D3, 6 runs (35 to 41 atoms): 126 to 310 s each on 16 vCPUs (AMD EPYC, Intel Xeon).", "rev-vdW-DF2 relaxation in VASP, with the learned potential PET-MAD-S choosing the steps, 5 runs (26 to 41 atoms): 251 to 576 s each on 16 vCPUs (AMD EPYC).", "single points in VASP, in rev-vdW-DF2, optB88-vdW, BEEF-vdW, 2 runs (26 to 41 atoms): 396 to 479 s each on 16 vCPUs (AMD EPYC).", "single points in VASP, in rev-vdW-DF2, with spin (41 atoms): 306 s on 16 vCPUs (AMD EPYC)."]}